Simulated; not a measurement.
{"reaction": "CoCp(CO) + Si(OOH)(OSiH3)3 → CoH(OOSi(OSiH3)3)Cp(CO)", "site": "Si(OOH)(OSiH3)3 stands for a hydroperoxide. The surface is silica.", "fragment": "CoCp(CO) is a fragment of the precursor CoCp(CO)2, and the cost of making it is left out.", "what": "Oxidative addition. It breaks H–O, and makes Co–H and Co–O.", "abbreviations": {"Cp": "cyclopentadienyl, C5H5"}, "about": "In area-selective deposition, unwanted growth often starts at a few sites or flaws of the surface that should stay bare. This is one first reaction at such a site, of a precursor, a fragment of one, an inhibitor, a co-reactant or a by-product. The second reactant is a small molecule that stands for one site of a surface, and its other groups only cap the bonds that would go on into the solid. It's free in the gas, so it lacks the solid's stiffness, crowding and neighbouring sites, and a cap that bends round and binds can set a value or a trend. Each molecule is taken as a monomer, though some dimerise, as many of Al's do. The entropies and rates are those of two free molecules, so they don't give a chance of sticking to a surface. The reaction was listed by rule, so the same pair may react faster in another way, and its molecules may never have been made. A complex may be held by a cap, and needn't be the lowest. Formulas show which atoms were joined at the start, and no multiple bonds.", "method": {"program": "PySCF 2.15.1, in Gaussian basis sets with density fitting. Elements beyond Kr have scalar-relativistic core potentials, and lighter ones no relativity.", "search": "The learned potential OrbMol-v2 searched each molecule's shapes, conformers and spins. It sought the path from random guesses with the bonds half made, and by drawing the free molecules together, and followed each saddle down on both sides. Isomers of one complex are taken to interconvert freely.", "structures": "The lowest few forms of each molecule and the lowest path's saddles were relaxed in ωB97X-D3(BJ), in def2-TZVP with def2-SVP on C and H. So were that path's intermediates, and the reactants' complex and the deepest one where the potential binds them by over 34 kJ/mol, in one whole spin. That functional also gave the harmonic vibrations (by finite differences), the dipoles, the Mayer bond orders and the Hirshfeld charges, whose free atoms are spherical, spin-restricted Hartree–Fock ones.", "energies": "Single points on those structures in def2-TZVPD, with no counterpoise correction. ωB97M-V is the main method, and each molecule has the spin that is lowest in it. Open shells are unrestricted, and so is a singlet saddle, pair's complex or molecule with a partly filled d shell, where ωB97X-D3(BJ) finds that lower. Those states were tested for stability only in that functional, from which the others start. The d⁰ molecules of Cr, Ru and Os were tested too, unless a doubt says otherwise, but are taken as open shells only where all four functionals prefer that by 8 kJ/mol or more, since exact exchange favours it. Other singlet molecules are restricted and untested. r²SCAN has no exact exchange, and usually puts barriers too low. Spin–orbit coupling is left out, but for the levels of free O, OH and halogen atoms, which are from separate first-order PBE0 runs in our DFT code.", "thermal_terms": "Ideal gases at 1 bar, of rigid rotors with unscaled harmonic vibrations, each in one conformer. The entropy of modes under about 100 cm⁻¹ is damped by Grimme's formula. All the methods share these terms.", "rates": "Transition-state theory from the free reactants over each saddle, with Eckart's tunnelling. That is in series with their meeting, as hard spheres 5 Å across, and with the products' parting, by detailed balance with such a meeting (or for a single product, with its falling apart at kT/h). They're forward rates, in the limit of high pressure, with any complex in a steady state. An error of 10 kJ/mol changes one eightfold at 300 °C. The shared entropies' error can be tenfold too, and isn't in the spread."}, "known_errors": ["Against measurements on small molecules, ωB97M-V missed three of our five marks. Its reaction enthalpies are off by 7 kJ/mol on average (8%) in 27 cases with no transition metal, which passed, and by 20 (24%) in 14 with one, which missed. Its 16 rates of abstraction are off threefold on average, which passed. Its 12 other rates are off twentyfold, and their changes between like cases by 106%, which missed. The worst are its only two of transition metals: Ti(NMe2)4 with NH3 is ten million times too slow, for no known reason, and Fe(CO)4 with H2, which changes spin, 20,000 times too fast. Its 20 activation energies are off by 7 kJ/mol (42%), which missed. In that order CCSD(T), which lacks that Ti case, is off by 6%, 16%, elevenfold, eightfold and 21%. Four more cases have no calculated rate. Nearly all the rates are of silanes and germanes, and none is of Mo, W, Ru, Rh or Ir, nor of an exchange between centres, a silylation, an addition to an oxo or a transfer of O.", "In 47 random cases with a rate, most of them small, a separate search from other random starts gave one over ten times higher in 1 (2%), by 300,000 times, and over ten times lower in 2.", "DFT refines only the potential's lowest saddle for a stage, unless that fails. ", "No site's model was checked against a measurement on a surface. So a small difference between two sites may be chance."], "molecules": {"CoCp(CO)": {"spin": "triplet", "charges_e": ["Co +0.15"], "dipole_D": 1.0, "symmetry_number": 1}, "Si(OOH)(OSiH3)3": {"spin": "singlet", "reacting_bonds": ["H–O 0.97 Å, order 0.96"], "dipole_D": 1.13, "symmetry_number": 1}, "CoH(OOSi(OSiH3)3)Cp(CO)": {"spin": "singlet", "reacting_bonds": ["Co–H 1.44 Å, order 0.85", "Co–O 1.86 Å, order 0.69"], "charges_e": ["Co +0.12"], "dipole_D": 6.29, "symmetry_number": 1}}, "the_parted_bond_in_the_product": "H–O 2.29 Å, order 0.02", "reaction_enthalpy_at_298_K_kJ_mol": {"ωB97M-V": -14.8, "PW6B95-D3(BJ)": -4.4, "PBE0-D3(BJ)": 2.6, "r²SCAN-D4": -63.2, "range": "65.8 kJ/mol, 310% of their mean size", "signs": "differ"}, "of_which_zero_point_kJ_mol": 2.6, "reaction_entropy_at_298_K_J_mol_K": -235.4, "ωB97M-V_reaction_free_energy_at_1_bar_kJ_mol": {"100 °C": 73.5, "200 °C": 97.6, "300 °C": 121.7, "400 °C": 145.6}, "paths": [{"whole_spin": "singlet", "tries": 336, "path": "The lowest found. A lower one may exist.", "stages": [{"saddle_between": "the reactants' complex and the product, by descents on the potential, whose saddle is like this one", "imaginary_mode_cm-1": "1185i", "enthalpy_over_the_free_reactants_at_298_K_kJ_mol": {"ωB97M-V": 63.5, "PW6B95-D3(BJ)": 66.1, "PBE0-D3(BJ)": 67.0, "r²SCAN-D4": 4.1, "range": "62.9 kJ/mol, 125% of their mean size", "signs": "agree"}, "of_which_zero_point_kJ_mol": -3.3, "entropy_at_298_K_J_mol_K": -233.1, "parting": ["H–O 1.36 Å, order 0.30"], "forming": ["Co–H 1.48 Å, order 0.59", "Co–O 1.94 Å, order 0.50"], "charge_on_the_first_reactants_atoms_e": 0.15, "structure_Å": "Co 0.00 0.00 0.00; C 0.18 -0.43 2.07; H -0.09 0.25 2.88; C -0.64 -1.40 1.48; H -1.68 -1.61 1.74; C 0.10 -2.02 0.42; H -0.28 -2.79 -0.25; C 1.42 -1.49 0.41; H 2.23 -1.77 -0.26; C 1.46 -0.45 1.39; H 2.31 0.19 1.61; C 0.17 1.76 -0.06; O 0.31 2.89 -0.06; O -1.14 -0.22 -1.55; H 0.21 -0.02 -1.47; O -1.61 1.02 -2.12; Si -3.10 1.24 -1.43; O -2.95 1.69 0.12; Si -3.43 1.22 1.61; H -3.75 -0.23 1.63; H -2.34 1.51 2.57; H -4.64 1.98 2.00; O -3.78 2.44 -2.26; Si -4.12 4.02 -1.95; H -5.07 4.12 -0.82; H -4.72 4.60 -3.17; H -2.87 4.75 -1.60; O -3.99 -0.11 -1.52; Si -3.74 -1.73 -1.65; H -5.08 -2.36 -1.67; H -3.01 -2.07 -2.89; H -3.00 -2.24 -0.46"}]}, {"whole_spin": "triplet", "tries": 336, "path": "The lowest found. A lower one may exist.", "stages": [{"saddle_between": "the reactants' complex and the product, by descents on the potential, whose saddle is like this one", "imaginary_mode_cm-1": "734i", "enthalpy_over_the_free_reactants_at_298_K_kJ_mol": {"ωB97M-V": 81.1, "PW6B95-D3(BJ)": 80.2, "PBE0-D3(BJ)": 85.0, "r²SCAN-D4": 46.7, "range": "38.3 kJ/mol, 52% of their mean size", "signs": "agree"}, "of_which_zero_point_kJ_mol": -11.3, "entropy_at_298_K_J_mol_K": -209.1, "parting": ["H–O 1.65 Å, order 0.12"], "forming": ["Co–H 1.46 Å, order 0.68", "Co–O 2.07 Å, order 0.48"], "other_bonds_between_the_two": ["Co–O 2.36 Å, order 0.16"], "charge_on_the_first_reactants_atoms_e": 0.25, "spin_on_them": 1.98, "structure_Å": "Co 0.00 0.00 0.00; C 0.17 0.33 2.20; H -0.08 1.26 2.70; C -0.72 -0.77 1.97; H -1.77 -0.81 2.23; C 0.01 -1.78 1.31; H -0.39 -2.74 0.97; C 1.35 -1.31 1.11; H 2.16 -1.88 0.66; C 1.45 -0.02 1.70; H 2.35 0.60 1.73; C 0.76 1.46 -0.93; O 1.31 2.30 -1.45; O -0.94 -1.06 -1.50; H 0.62 -0.66 -1.15; O -1.26 -0.10 -2.56; Si -2.59 0.37 -1.73; O -3.70 -0.78 -1.48; Si -3.56 -2.37 -1.05; H -4.95 -2.86 -0.88; H -2.90 -3.16 -2.11; H -2.85 -2.51 0.24; O -2.10 1.03 -0.29; Si -2.59 2.27 0.67; H -3.85 2.85 0.14; H -1.52 3.30 0.69; H -2.80 1.76 2.04; O -3.31 1.56 -2.56; Si -4.81 1.76 -3.22; H -5.84 1.78 -2.14; H -4.81 3.06 -3.93; H -5.11 0.66 -4.17"}], "lowest_complexes_found": [{"what": "the reactants' complex", "enthalpy_over_the_free_reactants_at_298_K_kJ_mol": {"ωB97M-V": -49.5, "PW6B95-D3(BJ)": -48.4, "PBE0-D3(BJ)": -44.7, "r²SCAN-D4": -45.5, "range": "4.8 kJ/mol, 10% of their mean size", "signs": "agree"}, "entropy_at_298_K_J_mol_K": -196.7, "parting": ["H–O 0.98 Å, order 0.92"], "forming": ["Co–H 2.73 Å, order 0.00", "Co–O 3.08 Å, order 0.00"], "other_bonds_between_the_two": ["Co–O 2.23 Å, order 0.17"], "charge_on_the_first_reactants_atoms_e": -0.07, "spin_on_them": 1.95}]}], "rates": {"whole_spin": "singlet", "°C": [100, 200, 300, 400], "log10_rate_constant_cm3_per_molecule_and_s": {"ωB97M-V": [-27.1, -25.3, -24.0, -23.1], "PW6B95-D3(BJ)": [-27.5, -25.5, -24.2, -23.3], "PBE0-D3(BJ)": [-27.6, -25.7, -24.3, -23.4], "r²SCAN-D4": [-19.0, -18.8, -18.6, -18.5], "range": [8.6, 6.9, 5.7, 4.9]}, "ωB97M-V_log10_chance_per_collision": [-17.5, -15.7, -14.5, -13.6], "ωB97M-V_limited_at_300_°C_by": "a saddle", "ωB97M-V_tunnelling_factor_at_the_highest_saddle": [2.8, 1.8, 1.5, 1.3]}, "doubts": ["Some of these results are doubtful; see the notes after them."], "notes_on_the_results": {"doubts": ["The rate is the singlet path's, which the reactants in their lowest spins can reach only by a change of spin. That crossing wasn't calculated, and can make it far slower."]}, "run_times": ["search over shapes, conformers and spins, with the learned potential OrbMol-v2, 2 runs (13 to 19 atoms): 54 to 123 s each on 4 vCPUs (AMD EPYC).", "ωB97X-D3(BJ) relaxations and vibrations, and single points in four functionals, in PySCF (13 atoms): 1,400 s on 8 vCPUs (AMD EPYC).", "ωB97X-D3(BJ) relaxations and vibrations, and single points in four functionals, in PySCF (19 atoms): 965 s on 16 vCPUs (AMD EPYC).", "search over shapes, conformers and spins, with the learned potential OrbMol-v2 (32 atoms): 631 s on 16 vCPUs (AMD EPYC).", "ωB97X-D3(BJ) relaxations and vibrations, and single points in four functionals, in PySCF, 2 runs (32 atoms): 8,289 to 29,688 s each on 32 vCPUs (AMD EPYC).", "search for a reaction's path, with the learned potential OrbMol-v2, 6 runs (32 atoms): 1,468 to 2,816 s each on 16 vCPUs (AMD EPYC).", "ωB97X-D3(BJ) saddle search and vibrations, and single points in four functionals, in PySCF, 2 runs (32 atoms): 8,604 to 11,897 s each on 32 vCPUs (AMD EPYC).", "ωB97X-D3(BJ) relaxation of a complex, its vibrations, and single points in four functionals, in PySCF (32 atoms): 18,811 s on 32 vCPUs (Intel Xeon)."]}